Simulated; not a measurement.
{"material": "amorphous Al₇₀Si₂₀Sc₁₀ oxide", "family": "silicate, aluminate and oxynitride glasses", "design": {"Al": 70, "Mg": 0, "Sr": 0, "La": 0, "Y": 0, "Sc": 10, "Ta": 0, "Ti": 0, "nitrogen": 0}, "nominal_atomic_percent": {"Al": 26.92, "Si": 7.69, "Sc": 3.85, "O": 61.54}, "method": "One small cell of this glass, which a learned potential quenched from the melt. r²SCAN in the DFT code relaxed the atoms without spin, in a cell whose volume the potential had set, and HSE06 was run on the result. A gap lies between a cell's highest filled and lowest empty levels at Γ, so tail and defect states count. The formation energy is from the elements' crystals and O₂ and N₂ molecules, with no correction. The quench is many orders of magnitude faster than any real melt's, and the glass has no hydrogen or pores, so a deposited film may be denser or lighter. This composition may crystallise or unmix when it is really melted.", "check_against_measurements": "None of these values has been checked against measurements.", "atoms_in_the_cell": {"Al": 21, "O": 48, "Sc": 3, "Si": 6}, "shows_crystalline_order": false, "formation_energy_ev_per_atom": -3.127, "r2scan_gap_ev": 4.624, "hse06_gap_ev": 5.739, "relaxation": {"converged": true, "steps": 5, "energy_change_ev": -0.058, "largest_force_left_ev_per_angstrom": 0.055}, "structure_from_the_learned_potential": {"cubic_cell_side_angstrom": 9.822, "positions_angstrom": {"Al": [[0.739, 2.411, 7.298], [4.098, 2.246, 7.659], [2.034, 7.325, 8.6], [0.238, 8.599, 3.619], [4.646, 4.382, 5.368], [6.445, 1.978, 5.693], [4.094, 4.483, 2.674], [4.399, 9.198, 6.915], [9.767, 4.854, 3.865], [6.012, 1.887, 0.257], [6.953, 8.679, 5.947], [0.591, 9.783, 0.548], [8.139, 8.544, 1.347], [5.644, 4.593, 9.524], [6.991, 3.587, 3.038], [4.705, 6.545, 7.239], [1.648, 5.096, 1.249], [3.3, 9.778, 9.778], [9.14, 1.798, 4.354], [4.136, 6.517, 0.866], [2.25, 2.549, 5.125]], "O": [[1.112, 5.612, 2.829], [9.69, 1.295, 8.303], [6.72, 9.455, 1.797], [4.74, 0.913, 0.948], [4.322, 8.344, 0.843], [3.401, 7.791, 7.62], [4.865, 2.729, 6.113], [5.468, 4.101, 3.771], [0.148, 3.95, 7.833], [9.549, 1.479, 1.067], [9.346, 7.07, 4.124], [0.41, 4.004, 0.72], [7.222, 1.253, 8.975], [1.992, 8.44, 3.956], [5.968, 0.341, 5.937], [2.49, 2.582, 7.011], [3.08, 3.951, 4.395], [7.284, 4.441, 8.845], [5.716, 7.949, 6.955], [3.642, 6.234, 2.712], [1.748, 8.892, 9.296], [2.362, 1.361, 3.77], [7.973, 5.037, 3.608], [7.521, 2.97, 6.684], [3.823, 5.938, 5.765], [4.068, 0.565, 8.246], [4.382, 9.45, 3.261], [0.533, 2.174, 5.604], [8.215, 9.282, 7.001], [8.367, 5.561, 6.665], [2.167, 0.818, 0.998], [0.022, 8.713, 1.887], [0.004, 3.127, 3.383], [5.84, 5.061, 6.672], [7.656, 7.024, 2.021], [0.788, 5.092, 5.439], [2.427, 6.296, 0.22], [7.393, 2.269, 4.191], [9.206, 0.113, 4.226], [6.888, 7.558, 4.586], [4.832, 6.031, 8.946], [8.758, 9.04, 9.566], [4.994, 2.994, 9.02], [2.823, 3.787, 1.661], [5.185, 5.033, 1.31], [3.345, 0.018, 5.685], [6.954, 2.966, 1.345], [0.829, 6.538, 7.685]], "Sc": [[1.348, 2.377, 1.94], [8.793, 2.98, 9.763], [2.436, 6.291, 4.309]], "Si": [[7.827, 6.741, 3.59], [3.033, 9.718, 4.134], [7.28, 4.48, 7.191], [5.133, 9.415, 1.849], [0.14, 5.328, 6.937], [8.383, 0.263, 8.359]]}}, "structure_relaxed_by_dft": {"cubic_cell_side_angstrom": 9.822, "positions_angstrom": {"Al": [[0.721, 2.407, 7.29], [4.098, 2.243, 7.661], [2.018, 7.34, 8.586], [0.249, 8.607, 3.618], [4.637, 4.383, 5.375], [6.427, 1.972, 5.675], [4.095, 4.479, 2.671], [4.401, 9.184, 6.929], [9.774, 4.858, 3.853], [6.013, 1.889, 0.251], [6.948, 8.669, 5.952], [0.596, 9.781, 0.559], [8.148, 8.541, 1.349], [5.655, 4.602, 9.522], [6.999, 3.583, 3.043], [4.707, 6.535, 7.235], [1.653, 5.103, 1.238], [3.3, 9.784, 9.798], [9.142, 1.804, 4.336], [4.133, 6.517, 0.862], [2.244, 2.553, 5.128]], "O": [[1.129, 5.61, 2.824], [9.665, 1.316, 8.311], [6.733, 9.459, 1.806], [4.74, 0.928, 0.972], [4.336, 8.354, 0.853], [3.401, 7.778, 7.621], [4.845, 2.716, 6.104], [5.466, 4.087, 3.768], [0.168, 3.953, 7.832], [9.552, 1.482, 1.075], [9.348, 7.079, 4.115], [0.418, 3.993, 0.732], [7.213, 1.246, 8.98], [2.001, 8.438, 3.941], [5.967, 0.332, 5.923], [2.482, 2.576, 7.023], [3.084, 3.947, 4.391], [7.287, 4.431, 8.844], [5.719, 7.948, 6.975], [3.644, 6.234, 2.716], [1.751, 8.91, 9.285], [2.361, 1.355, 3.779], [7.974, 5.043, 3.612], [7.5, 2.968, 6.662], [3.802, 5.926, 5.774], [4.078, 0.562, 8.255], [4.392, 9.45, 3.275], [0.527, 2.17, 5.602], [8.213, 9.298, 6.998], [8.364, 5.557, 6.678], [2.162, 0.814, 1.017], [0.028, 8.7, 1.885], [0.006, 3.134, 3.374], [5.837, 5.048, 6.68], [7.646, 7.02, 2.016], [0.782, 5.094, 5.434], [2.425, 6.312, 0.215], [7.389, 2.25, 4.177], [9.211, 0.12, 4.206], [6.878, 7.559, 4.579], [4.829, 6.031, 8.946], [8.763, 9.05, 9.568], [4.986, 2.999, 9.028], [2.83, 3.799, 1.64], [5.186, 5.046, 1.309], [3.337, 9.812, 5.697], [6.963, 2.965, 1.343], [0.817, 6.544, 7.671]], "Sc": [[1.362, 2.395, 1.933], [8.807, 2.962, 9.787], [2.437, 6.302, 4.294]], "Si": [[7.833, 6.747, 3.592], [3.034, 9.718, 4.145], [7.277, 4.471, 7.194], [5.148, 9.426, 1.856], [0.138, 5.326, 6.932], [8.373, 0.264, 8.359]]}}, "run_times": ["a learned potential's quench at 7 K/ps in LAMMPS, 4 melts to a run, 4 runs (398 to 400 atoms): 3,684 to 3,747 s each on 4 vCPUs (AMD EPYC).", "a learned potential's quench of 6 small cells in LAMMPS (78 atoms): 180 s on 4 vCPUs (AMD EPYC).", "r²SCAN relaxation, 6 runs (78 atoms): 26 to 85 s each on 16 vCPUs (Intel Xeon).", "r²SCAN single point, 6 runs (78 atoms): 11 to 19 s each on 16 vCPUs (Intel Xeon).", "HSE06 single point, 6 runs (78 atoms): 15 to 27 s each on 16 vCPUs (AMD EPYC, Intel Xeon)."]}